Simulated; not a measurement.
{"reaction": "Rh(CH2CHCH2)(CO)2 + HCl → RhH(CH2CHCH2)Cl(CO)2", "what": "Oxidative addition in the gas: the metal inserts into the Cl–H bond of HCl.", "abbreviations": {"CH2CHCH2": "allyl"}, "about": "One reaction of two uncharged molecules in the gas. The first is a precursor for atomic layer or chemical vapour deposition, a fragment of one or the product of its earlier exchanges, and the other a co-reactant, etchant, by-product or radical that it may meet. Such reactions run where doses overlap, and are only analogues of those on a surface. The reaction was listed by rule, so the same pair may react faster in another way, and its molecules may never have been made. Each is taken as a monomer, though some, such as BH3 and many of Al's, dimerise. Formulas show which atoms are joined, and no multiple bonds.", "method": {"program": "PySCF 2.15.1, in Gaussian basis sets with density fitting. Elements beyond Kr have scalar-relativistic core potentials, and lighter ones no relativity.", "search": "The learned potential OrbMol-v2 searched each molecule's shapes, conformers and spins. It sought the path from random guesses with the bonds half made, and by drawing the free molecules together, and followed each saddle down on both sides. Isomers of one complex are taken to interconvert freely.", "structures": "The lowest few forms of each molecule and the lowest path's saddles were relaxed in ωB97X-D3(BJ), in def2-TZVP with def2-SVP on C and H. So were that path's intermediates, and the reactants' complex and the deepest one where the potential binds them by over 34 kJ/mol, in one whole spin. That functional also gave the harmonic vibrations (by finite differences), the dipoles, the Mayer bond orders and the Hirshfeld charges, whose free atoms are spherical, spin-restricted Hartree–Fock ones.", "energies": "Single points on those structures in def2-TZVPD, with no counterpoise correction. ωB97M-V is the main method, and each molecule has the spin that is lowest in it. Open shells are unrestricted, and so is a singlet saddle, pair's complex or molecule with a partly filled d shell, where ωB97X-D3(BJ) finds that lower. Those states were tested for stability only in that functional, from which the others start. The d⁰ molecules of Cr, Ru and Os were tested too, unless a doubt says otherwise, but are taken as open shells only where all four functionals prefer that by 8 kJ/mol or more, since exact exchange favours it. Other singlet molecules are restricted and untested. r²SCAN has no exact exchange, and usually puts barriers too low. Spin–orbit coupling is left out, but for the levels of free O, OH and halogen atoms, which are from separate first-order PBE0 runs in our DFT code.", "CCSD(T)": "On restricted Hartree–Fock orbitals with a frozen core, in def2-TZVPP, plus MP2's change on going to def2-QZVPP. It isn't extrapolated to a complete basis. Transition metals' outer s and p shells, and the d shells of Ga to Br and In to I, are correlated in these valence bases with no counterpoise correction, which overbinds their saddles and complexes (by up to 26 kJ/mol, or 39%, in a few tests in MP2).", "thermal_terms": "Ideal gases at 1 bar, of rigid rotors with unscaled harmonic vibrations, each in one conformer. The entropy of modes under about 100 cm⁻¹ is damped by Grimme's formula. All the methods share these terms.", "rates": "Transition-state theory from the free reactants over each saddle, with Eckart's tunnelling. That is in series with their meeting, as hard spheres 5 Å across, and with the products' parting, by detailed balance with such a meeting (or for a single product, with its falling apart at kT/h). They're forward rates, in the limit of high pressure, with any complex in a steady state. An error of 10 kJ/mol changes one eightfold at 300 °C. The shared entropies' error can be tenfold too, and isn't in the spread."}, "known_errors": ["Against measurements on small molecules, ωB97M-V missed three of our five marks. Its reaction enthalpies are off by 7 kJ/mol on average (8%) in 27 cases with no transition metal, which passed, and by 20 (24%) in 14 with one, which missed. Its 16 rates of abstraction are off threefold on average, which passed. Its 12 other rates are off twentyfold, and their changes between like cases by 106%, which missed. The worst are its only two of transition metals: Ti(NMe2)4 with NH3 is ten million times too slow, for no known reason, and Fe(CO)4 with H2, which changes spin, 20,000 times too fast. Its 20 activation energies are off by 7 kJ/mol (42%), which missed. In that order CCSD(T), which lacks that Ti case, is off by 6%, 16%, elevenfold, eightfold and 21%. Four more cases have no calculated rate. Nearly all the rates are of silanes and germanes, and none is of Mo, W, Ru, Rh or Ir, nor of an exchange between centres, a silylation, an addition to an oxo or a transfer of O.", "In 47 random cases with a rate, most of them small, a separate search from other random starts gave one over ten times higher in 1 (2%), by 300,000 times, and over ten times lower in 2.", "DFT refines only the potential's lowest saddle for a stage, unless that fails. "], "molecules": {"Rh(CH2CHCH2)(CO)2": {"spin": "singlet", "charges_e": ["Rh +0.16"], "dipole_D": 2.03, "symmetry_number": 1}, "HCl": {"spin": "singlet", "reacting_bonds": ["Cl–H 1.28 Å, order 0.99"], "charges_e": ["Cl -0.13"], "dipole_D": 1.26, "symmetry_number": 1}, "RhH(CH2CHCH2)Cl(CO)2": {"spin": "singlet", "reacting_bonds": ["Rh–Cl 2.44 Å, order 0.81", "Rh–H 1.55 Å, order 0.83"], "charges_e": ["Rh +0.33"], "dipole_D": 5.14, "symmetry_number": 1}}, "the_parted_bond_in_the_product": "Cl–H 3.99 Å, order 0.06", "reaction_enthalpy_at_298_K_kJ_mol": {"ωB97M-V": -28.3, "PW6B95-D3(BJ)": -14.7, "PBE0-D3(BJ)": -18.9, "r²SCAN-D4": -30.1, "CCSD(T)": -23.9, "range": "15.4 kJ/mol, 66% of their mean size", "signs": "agree"}, "of_which_zero_point_kJ_mol": 12.2, "reaction_entropy_at_298_K_J_mol_K": -153.2, "ωB97M-V_reaction_free_energy_at_1_bar_kJ_mol": {"100 °C": 29.0, "200 °C": 44.5, "300 °C": 59.9, "400 °C": 75.2}, "paths": [{"whole_spin": "singlet", "tries": 160, "path": "The lowest found. A lower one may exist.", "stages": [{"saddle_between": "the reactants' complex and the product, by descents on the potential, whose saddle is like this one", "imaginary_mode_cm-1": "687i", "enthalpy_over_the_free_reactants_at_298_K_kJ_mol": {"ωB97M-V": 55.6, "PW6B95-D3(BJ)": 59.5, "PBE0-D3(BJ)": 49.6, "r²SCAN-D4": 32.5, "CCSD(T)": 52.1, "range": "27.0 kJ/mol, 54% of their mean size", "signs": "agree"}, "of_which_zero_point_kJ_mol": 2.8, "entropy_at_298_K_J_mol_K": -144.3, "parting": ["Cl–H 1.74 Å, order 0.33"], "forming": ["Rh–Cl 2.51 Å, order 0.61", "Rh–H 1.59 Å, order 0.58"], "charge_on_the_first_reactants_atoms_e": 0.24, "structure_Å": "Rh 0.00 0.00 0.00; C -1.06 -1.94 -0.70; H -1.85 -1.42 -1.26; H -1.37 -2.71 0.01; C 0.26 -1.89 -1.13; H 0.99 -2.57 -0.69; C 0.73 -0.74 -1.86; H 1.80 -0.69 -2.10; H 0.07 -0.28 -2.60; C 1.74 0.31 0.64; O 2.80 0.48 1.02; C -0.94 0.28 1.69; O -1.49 0.47 2.66; Cl -1.68 1.40 -1.23; H -0.12 1.52 -0.47"}]}], "rates": {"°C": [100, 200, 300, 400], "log10_rate_constant_cm3_per_molecule_and_s": {"ωB97M-V": [-21.6, -19.8, -18.6, -17.7], "PW6B95-D3(BJ)": [-22.1, -20.2, -19.0, -18.1], "PBE0-D3(BJ)": [-20.8, -19.2, -18.1, -17.3], "r²SCAN-D4": [-18.4, -17.3, -16.5, -16.0], "CCSD(T)": [-21.1, -19.4, -18.3, -17.5], "range": [3.7, 2.9, 2.5, 2.1]}, "ωB97M-V_log10_chance_per_collision": [-12.2, -10.5, -9.3, -8.5], "ωB97M-V_limited_at_300_°C_by": "a saddle", "ωB97M-V_tunnelling_factor_at_the_highest_saddle": [1.4, 1.2, 1.1, 1.1]}, "doubts": ["A single product has to lose its energy in collisions, so at a reactor's low pressure the rate can be far lower, or the product may fall apart in another way.", "Some of these results are doubtful; see the notes after them."], "notes_on_the_results": {"doubts": ["The product's values are for its lowest isomer, whose new ligands are 176° apart. The path may end in a higher isomer that has them side by side, and no way between the two was sought."]}, "run_times": ["search over shapes, conformers and spins, with the learned potential OrbMol-v2, 3 runs (2 to 15 atoms): 10 to 93 s each on 4 vCPUs (AMD EPYC).", "ωB97X-D3(BJ) relaxations and vibrations, and single points in four functionals, in PySCF, 2 runs (13 to 15 atoms): 844 to 1,229 s each on 8 vCPUs (AMD EPYC, Intel Xeon).", "ωB97X-D3(BJ) relaxations and vibrations, and single points in four functionals, in PySCF (2 atoms): 8 s on 4 vCPUs (AMD EPYC).", "search for a reaction's path, with the learned potential OrbMol-v2, 2 runs (15 atoms): 289 to 496 s each on 16 vCPUs (AMD EPYC, Intel Xeon).", "ωB97X-D3(BJ) saddle search and vibrations, and single points in four functionals, in PySCF (15 atoms): 879 s on 8 vCPUs (AMD EPYC).", "CCSD(T) in a triple-zeta basis, and MP2 in that and a quadruple-zeta one, in PySCF, 2 runs (15 atoms): 4,814 to 7,269 s each on 32 vCPUs (AMD EPYC).", "CCSD(T) in a triple-zeta basis, and MP2 in that and a quadruple-zeta one, in PySCF (13 atoms): 2,794 s on 16 vCPUs (AMD EPYC).", "CCSD(T) in a triple-zeta basis, and MP2 in that and a quadruple-zeta one, in PySCF (2 atoms): 4 s on 4 vCPUs (AMD EPYC)."]}